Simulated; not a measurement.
{"formula": "Sc8AgTe3", "space_group": "Pm", "property": "orbital make-up of the electronic states", "method": {"name": "r²SCAN, with Löwdin's projections of the states", "program": "our DFT code", "known_error": "In our tests on 61 crystals, our DFT code and VASP agreed within 0.05 eV on a centre and 1 point on a share nine times in ten, but another choice of orbitals often changes a share by 10 to 60% of itself, and typically moves a centre by 0.1 eV, or by 0.3 for an early metal's d and 0.7 for a metal's p."}, "notes": ["Our DFT code projects the states on free atoms' orbitals, made orthogonal by Löwdin's method, and our own script averages over energy, so counts and shares are approximate.", "A shell's centre is the mean energy of the middle 80% of its filled states, over all its element's atoms, and its marks are the means around their 10% and 90% points. Its count includes its share of the bonds, so a formally empty shell has one too.", "Energies are from the Fermi level, and states are counted down to −12 eV, or −17 for Sc 3d, Te 5s and Te 5p. A shell may have gaps between its marks, so its centre is a mean and needn't be a level. Weight in a distant band can pull a mark far out, and the centre too.", "Densities of states are of both spins, and are converged to about 5%, except beside narrow peaks and in dips. Those at the Fermi level are averaged over about 0.1 eV, so beside a steep edge they take in its tail.", "The rest of the states lies in shells that aren't named, such as most elements' outer s, or in no orbital, as between the atoms. Most metals' empty p shells aren't projected on, so their neighbours' counts and shares take in part of that weight.", "The d shell of Sc is wide enough to take in part of the neighbours' states, so its weight in the filled states and at the Fermi level can be too high.", "These states are calculated without spin–orbit coupling, which would split Te 5p."], "caution": "The crystal's structure or ground state is in some doubt; see the notes after the results.", "values": {"filled_shells": {"Sc 3d": {"electrons_per_atom": 1.9, "centre_eV": -1.38, "lower_mark_eV": -5.0, "upper_mark_eV": -0.2}, "Ag 4d": {"electrons_per_atom": 9.7, "centre_eV": -5.45, "lower_mark_eV": -5.7, "upper_mark_eV": -5.2}, "Te 5s": {"electrons_per_atom": 1.7, "centre_eV": -12.66, "lower_mark_eV": -13.2, "upper_mark_eV": -11.1}, "Te 5p": {"electrons_per_atom": 4.6, "centre_eV": -4.41, "lower_mark_eV": -5.8, "upper_mark_eV": -2.7}}, "states_at_the_fermi_level_per_eV_per_atom": 0.89, "mean_states_per_eV_per_atom_in_ranges_from_the_fermi_level": {"−1.5 to 0 eV": 0.81, "−0.3 to 0 eV": 0.88, "0 to 0.3 eV": 0.89, "0 to 1.5 eV": 1.0}, "shares_at_the_fermi_level_percent": {"Sc 3d": 85, "Te 5p": 1, "Ag 4d": 1, "the rest": 12}, "states_at_the_fermi_level_per_eV_per_atom_of_its_element": {"Sc 3d": 1.14, "Ag 4d": 0.083, "Te 5s": 0.008, "Te 5p": 0.048}}, "structure": {"cell": {"a": 10.762, "b": 3.89, "c": 20.3, "beta": 90.27}, "sites": [["Sc", "1a", 0, 0, 0], ["Sc", "1a", 0.0049, 0, 0.5001], ["Sc", "1a", 0.1427, 0, 0.7622], ["Sc", "1a", 0.2801, 0, 0.1062], ["Sc", "1a", 0.317, 0, 0.9068], ["Sc", "1a", 0.3642, 0, 0.3019], ["Sc", "1a", 0.4303, 0, 0.6622], ["Sc", "1a", 0.588, 0, 0.1612], ["Sc", "1a", 0.6258, 0, 0.797], ["Sc", "1a", 0.6867, 0, 0.4069], ["Sc", "1a", 0.7181, 0, 0.6073], ["Sc", "1a", 0.8591, 0, 0.2605], ["Sc", "1b", 0.0732, 0.5, 0.8768], ["Sc", "1b", 0.1234, 0.5, 0.2418], ["Sc", "1b", 0.187, 0.5, 0.6317], ["Sc", "1b", 0.2172, 0.5, 0.4304], ["Sc", "1b", 0.3601, 0.5, 0.7767], ["Sc", "1b", 0.4987, 0.5, 0.04], ["Sc", "1b", 0.5054, 0.5, 0.5388], ["Sc", "1b", 0.6426, 0.5, 0.2776], ["Sc", "1b", 0.7853, 0.5, 0.9307], ["Sc", "1b", 0.8161, 0.5, 0.1317], ["Sc", "1b", 0.8767, 0.5, 0.7416], ["Sc", "1b", 0.9255, 0.5, 0.3766], ["Ag", "1a", 0.1071, 0, 0.3473], ["Ag", "1a", 0.8894, 0, 0.8462], ["Ag", "1b", 0.6137, 0.5, 0.6921], ["Te", "1a", 0.0241, 0, 0.1441], ["Te", "1a", 0.2898, 0, 0.5346], ["Te", "1a", 0.7153, 0, 0.0338], ["Te", "1a", 0.981, 0, 0.6436], ["Te", "1b", 0.214, 0.5, 0.0037], ["Te", "1b", 0.3925, 0.5, 0.1945], ["Te", "1b", 0.4805, 0.5, 0.3948], ["Te", "1b", 0.5224, 0.5, 0.8955], ["Te", "1b", 0.7898, 0.5, 0.5038]], "relaxed_in": "r²SCAN", "starting_structure": "a guess, made by putting other elements into another crystal's structure, and relaxing or resizing it with learned potentials"}, "ground_state": {"method": "r²SCAN", "program": "our DFT code", "energy_above_hull_meV_per_atom": 6, "magnetic_order": "ferrimagnetic", "kind_of_order_is_decided_in_this_method": false}, "notes_on_the_results": {"notes": ["Within 1.5 eV of the Fermi level the density of states, per eV and atom and averaged over about 0.1 eV, is highest (1.14) at +0.50 eV. Within 1.5 eV of the Fermi level it is lowest (0.37) at the lower end of that range.", "The remaining notes are on the crystal's structure and ground state.", "The magnetic order is undecided, since the lowest states are too close to rank with confidence. DFT often gives a metal weak moments that the real one lacks, so this one's may not be real."]}, "run_times": {"this_property": ["Our DFT code, r²SCAN single point with density of states, 2 runs (36 atoms, 408-point k-mesh for the density of states, spin-polarised): 69 min (108 k-points) and 1.9 h (210 k-points) on 16 vCPUs (Intel Xeon)."]}}